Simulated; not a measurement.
{"series": "Reactions with Zn(C2H5)2 in the gas: exchange of ligands, by its Zn–C2H5, at a precursor's I", "what_changes": "the precursor, which may be a fragment of one or the product of its earlier exchanges, and may never have been made", "about": "These values are gathered from the members' own records, and the series may have further members that aren't given here. A pair of members is compared in the methods that have both. The methods disagree on it if two put it in opposite orders, each by more than any stated margin, and it's otherwise too close to tell if one is within that margin. Signs are counted likewise. A percentage is null where the mean size is within the margin. Agreement between methods doesn't show that they're right.", "quantities": [{"quantity": "the reaction's enthalpy at 298 K, in kJ/mol", "methods_and_checks": ["Single points in def2-TZVPD in PySCF, on ωB97X-D3(BJ) structures (or in a few cases ωB97X-V's) that the learned potential OrbMol-v2 proposed, with harmonic thermal terms. Each is one reaction of free molecules in the gas, which was listed by rule, and the pair may react faster in another way. Against measurements on small molecules, ωB97M-V missed three of our five marks. Its reaction enthalpies are off by 7 kJ/mol on average (8%) in 27 cases with no transition metal, which passed, and by 20 (24%) in 14 with one, which missed. Its 16 rates of abstraction are off threefold on average, which passed. Its 12 other rates are off twentyfold, and their changes between like cases by 106%, which missed. The worst are its only two of transition metals: Ti(NMe2)4 with NH3 is ten million times too slow, for no known reason, and Fe(CO)4 with H2, which changes spin, 20,000 times too fast. Its 20 activation energies are off by 7 kJ/mol (42%), which missed. In that order CCSD(T), which lacks that Ti case, is off by 6%, 16%, elevenfold, eightfold and 21%. Four more cases have no calculated rate. Nearly all the rates are of silanes and germanes, and none is of Mo, W, Ru, Rh or Ir, nor of an exchange between centres, a silylation, an addition to an oxo or a transfer of O."], "members": [{"member": "CuI + Zn(C2H5)2 → Cu(C2H5) + Zn(C2H5)I", "ωB97M-V": 9.4, "PW6B95-D3(BJ)": 1.9, "PBE0-D3(BJ)": 1.9, "r²SCAN-D4": -13.1}, {"member": "HfI4 + Zn(C2H5)2 → Hf(C2H5)I3 + Zn(C2H5)I", "ωB97M-V": -14.7, "PW6B95-D3(BJ)": -9.3, "PBE0-D3(BJ)": -10.0, "r²SCAN-D4": -7.7}, {"member": "MoI4 + Zn(C2H5)2 → Mo(C2H5)I3 + Zn(C2H5)I (MoI4 as a triplet) (Mo(C2H5)I3 as a triplet)", "note": "Its own record has doubts.", "ωB97M-V": -74.0, "PW6B95-D3(BJ)": -61.0, "PBE0-D3(BJ)": -64.7, "r²SCAN-D4": -57.4}, {"member": "MoO2I2 + Zn(C2H5)2 → MoO2(C2H5)I + Zn(C2H5)I", "ωB97M-V": -72.1, "PW6B95-D3(BJ)": -64.7, "PBE0-D3(BJ)": -66.9, "r²SCAN-D4": -61.2}, {"member": "NbI5 + Zn(C2H5)2 → Nb(C2H5)I4 + Zn(C2H5)I", "note": "Its own record has doubts.", "ωB97M-V": -81.4, "PW6B95-D3(BJ)": -65.2, "PBE0-D3(BJ)": -68.3, "r²SCAN-D4": -65.3}, {"member": "SiH2I2 + Zn(C2H5)2 → SiH2ICH2CH3 + Zn(C2H5)I", "ωB97M-V": -119.9, "PW6B95-D3(BJ)": -118.3, "PBE0-D3(BJ)": -117.9, "r²SCAN-D4": -116.1}, {"member": "SiH2ICH2CH3 + Zn(C2H5)2 → SiH2(CH2CH3)2 + Zn(C2H5)I", "ωB97M-V": -99.0, "PW6B95-D3(BJ)": -99.1, "PBE0-D3(BJ)": -97.3, "r²SCAN-D4": -96.7}, {"member": "TaI5 + Zn(C2H5)2 → Ta(C2H5)I4 + Zn(C2H5)I", "ωB97M-V": -74.2, "PW6B95-D3(BJ)": -60.9, "PBE0-D3(BJ)": -64.0, "r²SCAN-D4": -62.7}, {"member": "TiI4 + Zn(C2H5)2 → Ti(C2H5)I3 + Zn(C2H5)I", "note": "Its own record has doubts.", "ωB97M-V": -50.5, "PBE0-D3(BJ)": -37.4, "r²SCAN-D4": -29.4}], "agreement": {"margin": 4.0, "all methods": {"on_each_member's_sign": {"agree": 8, "disagree": 1}, "on_each_pair's_order": {"agree": 29, "disagree": 1, "too_close_to_tell": 6}}, "PBE0-D3(BJ) against ωB97M-V": {"on_each_member's_sign": {"agree": 8, "disagree": 0, "too_close_to_tell": 1}, "on_each_pair's_order": {"agree": 31, "disagree": 0, "too_close_to_tell": 5}, "mean_difference": 5.76, "mean_absolute_difference_as_percent_of_the_mean_size": 11.2, "mean_absolute_difference_in_changes_between_members_as_percent_of_their_mean_size": 16.5}, "r²SCAN-D4 against ωB97M-V": {"on_each_member's_sign": {"agree": 8, "disagree": 1}, "on_each_pair's_order": {"agree": 31, "disagree": 1, "too_close_to_tell": 4}, "mean_difference": 7.42, "mean_absolute_difference_as_percent_of_the_mean_size": 18.8, "mean_absolute_difference_in_changes_between_members_as_percent_of_their_mean_size": 29.5}, "PW6B95-D3(BJ) against ωB97M-V": {"on_each_member's_sign": {"agree": 7, "disagree": 0, "too_close_to_tell": 1}, "on_each_pair's_order": {"agree": 24, "disagree": 0, "too_close_to_tell": 4}, "mean_difference": 6.16, "mean_absolute_difference_as_percent_of_the_mean_size": 11.8, "mean_absolute_difference_in_changes_between_members_as_percent_of_their_mean_size": 19.9}}}, {"quantity": "the enthalpy of the fastest path's highest saddle over the free reactants at 298 K, in kJ/mol", "methods_and_checks": ["Single points in def2-TZVPD in PySCF, on ωB97X-D3(BJ) structures (or in a few cases ωB97X-V's) that the learned potential OrbMol-v2 proposed, with harmonic thermal terms. Each is one reaction of free molecules in the gas, which was listed by rule, and the pair may react faster in another way. Against measurements on small molecules, ωB97M-V missed three of our five marks. Its reaction enthalpies are off by 7 kJ/mol on average (8%) in 27 cases with no transition metal, which passed, and by 20 (24%) in 14 with one, which missed. Its 16 rates of abstraction are off threefold on average, which passed. Its 12 other rates are off twentyfold, and their changes between like cases by 106%, which missed. The worst are its only two of transition metals: Ti(NMe2)4 with NH3 is ten million times too slow, for no known reason, and Fe(CO)4 with H2, which changes spin, 20,000 times too fast. Its 20 activation energies are off by 7 kJ/mol (42%), which missed. In that order CCSD(T), which lacks that Ti case, is off by 6%, 16%, elevenfold, eightfold and 21%. Four more cases have no calculated rate. Nearly all the rates are of silanes and germanes, and none is of Mo, W, Ru, Rh or Ir, nor of an exchange between centres, a silylation, an addition to an oxo or a transfer of O."], "members": [{"member": "MoI4 + Zn(C2H5)2 → Mo(C2H5)I3 + Zn(C2H5)I (MoI4 as a triplet) (Mo(C2H5)I3 as a triplet)", "note": "Its own record has doubts.", "ωB97M-V": -15.5, "PW6B95-D3(BJ)": -24.6, "PBE0-D3(BJ)": -19.2, "r²SCAN-D4": -6.1}, {"member": "MoO2I2 + Zn(C2H5)2 → MoO2(C2H5)I + Zn(C2H5)I", "ωB97M-V": 4.8, "PW6B95-D3(BJ)": -5.9, "PBE0-D3(BJ)": -0.1, "r²SCAN-D4": -1.0}, {"member": "SiH2I2 + Zn(C2H5)2 → SiH2ICH2CH3 + Zn(C2H5)I", "ωB97M-V": 62.7, "PW6B95-D3(BJ)": 45.9, "PBE0-D3(BJ)": 49.1, "r²SCAN-D4": 51.7}, {"member": "SiH2ICH2CH3 + Zn(C2H5)2 → SiH2(CH2CH3)2 + Zn(C2H5)I", "ωB97M-V": 81.0, "PW6B95-D3(BJ)": 69.3, "PBE0-D3(BJ)": 69.4, "r²SCAN-D4": 68.3}, {"member": "TiI4 + Zn(C2H5)2 → Ti(C2H5)I3 + Zn(C2H5)I", "note": "Its own record has doubts.", "ωB97M-V": -4.5, "PBE0-D3(BJ)": -10.5, "r²SCAN-D4": -1.9}], "agreement": {"margin": 4.0, "all methods": {"on_each_member's_sign": {"agree": 3, "disagree": 1, "too_close_to_tell": 1}, "on_each_pair's_order": {"agree": 9, "disagree": 0, "too_close_to_tell": 1}}, "PBE0-D3(BJ) against ωB97M-V": {"on_each_member's_sign": {"agree": 4, "disagree": 0, "too_close_to_tell": 1}, "on_each_pair's_order": {"agree": 10, "disagree": 0}, "mean_difference": -7.96, "mean_absolute_difference_as_percent_of_the_mean_size": 23.6, "mean_absolute_difference_in_changes_between_members_as_percent_of_their_mean_size": 10.2}, "r²SCAN-D4 against ωB97M-V": {"on_each_member's_sign": {"agree": 3, "disagree": 0, "too_close_to_tell": 2}, "on_each_pair's_order": {"agree": 9, "disagree": 0, "too_close_to_tell": 1}, "mean_difference": -3.5, "mean_absolute_difference_as_percent_of_the_mean_size": 24.6, "mean_absolute_difference_in_changes_between_members_as_percent_of_their_mean_size": 22.2}, "PW6B95-D3(BJ) against ωB97M-V": {"on_each_member's_sign": {"agree": 3, "disagree": 1}, "on_each_pair's_order": {"agree": 6, "disagree": 0}, "mean_difference": -12.1, "mean_absolute_difference_as_percent_of_the_mean_size": 29.5, "mean_absolute_difference_in_changes_between_members_as_percent_of_their_mean_size": 6.9}}}]}